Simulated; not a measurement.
{"formula": "FrBr4", "space_group": "P2_1/c", "property": "orbital make-up of the electronic states", "method": {"name": "r²SCAN+rVV10, with Löwdin's projections of the states", "program": "our DFT code", "known_error": "In our tests on 61 crystals, our DFT code and VASP agreed within 0.05 eV on a centre and 1 point on a share nine times in ten, but another choice of orbitals often changes a share by 10 to 60% of itself, and typically moves a centre by 0.1 eV, or by 0.3 for an early metal's d and 0.7 for a metal's p."}, "notes": ["Our DFT code projects the states on free atoms' orbitals, made orthogonal by Löwdin's method, and our own script averages over energy, so counts and shares are approximate.", "A shell's centre is the mean energy of the middle 80% of its filled states, over all its element's atoms, and its marks are the means around their 10% and 90% points. Its count includes its share of the bonds, so a formally empty shell has one too.", "Energies are from the valence-band top, and states are counted down to −17 eV. A shell may have gaps between its marks, so its centre is a mean and needn't be a level. Weight in a distant band can pull a mark far out, and the centre too.", "The shares of the highest filled and the lowest empty state are means over any states that are degenerate with them. Those within 0.3 eV can differ, since a flatter band nearby can outweigh that state.", "The rest of the states lies in shells that aren't named, such as most elements' outer s, or in no orbital, as between the atoms. Most metals' empty p shells aren't projected on, so their neighbours' counts and shares take in part of that weight.", "These states are calculated without spin–orbit coupling, which would split Br 4p.", "The remaining notes are on the crystal's structure and ground state.", "Nearly all the compounds of Fr from which the hull is built are copies of like elements' compounds, so a missing competing phase is likelier than usual.", "The gap of a halide in r²SCAN+rVV10 is typically 25 to 35% too narrow, by our tests.", "With spin–orbit coupling a gap in r²SCAN+rVV10 is usually too narrow, so it needn't be nearer the real one than the gap without."], "structure": {"cell": {"a": 9.388, "b": 8.094, "c": 10.812, "beta": 114.5}, "sites": [["Fr", "4e", 0.22, 0.1372, 0.31], ["Br", "4e", 0.0525, 0.6366, 0.9983], ["Br", "4e", 0.1804, 0.5362, 0.4661], ["Br", "4e", 0.3759, 0.7032, 0.394], ["Br", "4e", 0.4539, 0.1191, 0.678]], "relaxed_in": "r²SCAN+rVV10", "starting_structure": "a guess, made by putting other elements into another crystal's structure, with its cell estimated from like compounds, by learned potentials and a fit to DFT's volumes"}, "values": {"filled_shells": {"Br 4p": {"electrons_per_atom": 5.2, "centre_eV": -1.61, "lower_mark_eV": -4.3, "upper_mark_eV": -0.2}}, "shares_within_0.3_eV_of_the_valence_band_top_percent": {"Br 4p": 98, "the rest": 2}, "shares_within_0.3_eV_of_the_conduction_band_bottom_percent": {"Br 4p": 94, "the rest": 6}, "shares_of_the_highest_filled_state_percent": {"Br 4p": 98, "the rest": 2}, "shares_of_the_lowest_empty_state_percent": {"Br 4p": 92, "the rest": 8}}, "ground_state": {"method": "r²SCAN+rVV10", "program": "our DFT code", "energy_above_hull_meV_per_atom": 0, "magnetic_order": "none"}, "run_times": {"this_property": ["Our DFT code, r²SCAN+rVV10 single point with density of states (20 atoms, 3×3×3 k-mesh, 294-point k-mesh for the density of states): 1.8 min on 16 vCPUs (Intel Xeon)."]}}